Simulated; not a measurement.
{"series": "On oxides, a metal atom takes 2 Cl and then 1 CO", "what_changes": "the surface", "about": "These values are gathered from the members' own records, and the series may have further members that aren't given here. A pair of members is compared in the methods that have both. The methods disagree on it if two put it in opposite orders, each by more than any stated margin, and it's otherwise too close to tell if one is within that margin. Signs are counted likewise. A percentage is null where the mean size is within the margin. Agreement between methods doesn't show that they're right.", "quantities": [{"quantity": "the energy to take up the last ligand, in eV", "methods_and_checks": ["A model of a step in thermal atomic layer etching. Materials and reagents are varied systematically, so this pair needn't be a known or workable etch. Each value is the energy of its equation's right side less the left, so a large positive one is a very unfavourable step. What isn't in square brackets is a gas. Each gas is the one written molecule, though some would condense or form dimers, as those of Al and Ga do strongly. Plane-wave PAW DFT, with no zero-point terms. Learned potentials proposed the structures, r²SCAN+rVV10 converged them, and any other method is a single point on those. RPBE has no dispersion term, so can put a state that dispersion binds, as it does a large adsorbed molecule, far too high. This sort of step hasn't been checked against measurements on surfaces. With two or more ligands on the atom, one search alone can miss a far lower form. "], "members": [{"member": "bare CaO(100)", "note": "One of its states wasn't found as a sound minimum, though it may have one."}, {"member": "bare CoO(100)", "note": "[Co with 2 Cl, 2 H] + CO → [Co with 2 Cl and 1 CO, 2 H]. In r²SCAN+rVV10 another spin of the surface lies within 0.3 eV, which the other methods didn't calculate and may prefer. With 2 Cl and 1 CO, the Co atom has moved 3.4 Å from its site, and is already partly removed. In the surface with 2 Cl and 1 CO on its Co atom and 2 H on its O atoms, the gap has all but closed in r²SCAN+rVV10, and the methods can differ much over that. By a learned potential, the surface with 2 Cl and 1 CO on its Co atom and 2 H on its O atoms is metastable by about 0.7 eV. HSE06-D3(BJ) and rev-vdW-DF2 are less sure here. Its own record lists a doubt.", "r²SCAN+rVV10": -0.92, "HSE06-D3(BJ)": 0.99, "rev-vdW-DF2": -1.42, "RPBE": -0.92}, {"member": "bare MgO(100)", "note": "[Mg with 2 Cl, 2 H] + CO → [Mg with 2 Cl and 1 CO, 2 H]. By DFT, the surface with 2 Cl and 1 CO on its Mg atom and 2 H on its O atoms is metastable by about 0.8 eV.", "r²SCAN+rVV10": 0.13, "HSE06-D3(BJ)": 0.19, "rev-vdW-DF2": 0.16, "RPBE": 0.41, "ωB97M-V": 0.18}, {"member": "bare NiO(100)", "note": "[Ni with 2 Cl, 2 H] + CO → [Ni with 2 Cl and 1 CO, 2 H]. With 2 Cl and 1 CO, the Ni atom has moved 3.2 Å from its site, and is already partly removed. By a learned potential, the surface with 2 Cl and 1 CO on its Ni atom and 2 H on its O atoms is metastable by about 0.4 eV. HSE06-D3(BJ) is less sure here.", "r²SCAN+rVV10": -0.83, "HSE06-D3(BJ)": 0.2, "rev-vdW-DF2": -1.47, "RPBE": -0.79}, {"member": "bare wurtzite ZnO(10-10)", "note": "[Zn with 2 Cl, 2 H] + CO → [Zn with 2 Cl and 1 CO, 2 H]. With 2 Cl, a ligand is mainly bonded to a neighbouring Zn atom. With 2 Cl and 1 CO, the Zn atom has moved 5.7 Å from its site, and is already partly removed. By DFT, the surface with 2 Cl and 1 CO on its Zn atom and 2 H on its O atoms is metastable by about 0.5 eV.", "r²SCAN+rVV10": -0.27, "HSE06-D3(BJ)": -0.24, "rev-vdW-DF2": -0.25, "RPBE": -0.16, "ωB97M-V": -0.2}], "agreement": {"margin": 0.03, "all methods but RPBE": {"on_each_member's_sign": {"agree": 2, "disagree": 2}, "on_each_pair's_order": {"agree": 1, "disagree": 4, "too_close_to_tell": 1}}, "all methods": {"on_each_member's_sign": {"agree": 2, "disagree": 2}, "on_each_pair's_order": {"agree": 1, "disagree": 4, "too_close_to_tell": 1}}, "HSE06-D3(BJ) against r²SCAN+rVV10": {"on_each_member's_sign": {"agree": 2, "disagree": 2}, "on_each_pair's_order": {"agree": 1, "disagree": 4, "too_close_to_tell": 1}, "mean_difference": 0.758, "mean_absolute_difference_as_percent_of_the_mean_size": 140.9, "mean_absolute_difference_in_changes_between_members_as_percent_of_their_mean_size": 178.2}, "rev-vdW-DF2 against r²SCAN+rVV10": {"on_each_member's_sign": {"agree": 4, "disagree": 0}, "on_each_pair's_order": {"agree": 5, "disagree": 1}, "mean_difference": -0.272, "mean_absolute_difference_as_percent_of_the_mean_size": 55.3, "mean_absolute_difference_in_changes_between_members_as_percent_of_their_mean_size": 68.2}, "ωB97M-V against r²SCAN+rVV10": {"on_each_member's_sign": {"agree": 2, "disagree": 0}, "on_each_pair's_order": {"agree": 1, "disagree": 0}, "mean_difference": 0.06, "mean_absolute_difference_as_percent_of_the_mean_size": 30.0, "mean_absolute_difference_in_changes_between_members_as_percent_of_their_mean_size": 5.0}, "RPBE against r²SCAN+rVV10": {"on_each_member's_sign": {"agree": 4, "disagree": 0}, "on_each_pair's_order": {"agree": 6, "disagree": 0}, "mean_difference": 0.107, "mean_absolute_difference_as_percent_of_the_mean_size": 20.0, "mean_absolute_difference_in_changes_between_members_as_percent_of_their_mean_size": 24.5}}}, {"quantity": "the energy for the atom to leave with its ligands, in eV", "methods_and_checks": ["A model of a step in thermal atomic layer etching. Materials and reagents are varied systematically, so this pair needn't be a known or workable etch. Each value is the energy of its equation's right side less the left, so a large positive one is a very unfavourable step. What isn't in square brackets is a gas. Each gas is the one written molecule, though some would condense or form dimers, as those of Al and Ga do strongly. Plane-wave PAW DFT, with no zero-point terms. Learned potentials proposed the structures, r²SCAN+rVV10 converged them, and any other method is a single point on those. RPBE has no dispersion term, so can put a state that dispersion binds, as it does a large adsorbed molecule, far too high. This sort of step hasn't been checked against measurements on surfaces. With two or more ligands on the atom, one search alone can miss a far lower form. "], "members": [{"member": "bare CaO(100)", "note": "One of its states wasn't found as a sound minimum, though it may have one."}, {"member": "bare CoO(100)", "note": "[Co with 2 Cl and 1 CO, 2 H] → [vacancy, 2 H] + CoCl₂(CO). In r²SCAN+rVV10 another spin of the surface lies within 0.3 eV, which the other methods didn't calculate and may prefer. With 2 Cl and 1 CO, the Co atom has moved 3.4 Å from its site, and is already partly removed. In the surface with 2 Cl and 1 CO on its Co atom and 2 H on its O atoms, the gap has all but closed in r²SCAN+rVV10, and the methods can differ much over that. In r²SCAN+rVV10 another spin of CoCl₂(CO) lies within 0.3 eV, which the other methods didn't calculate and may prefer. By a learned potential, the surface with 2 Cl and 1 CO on its Co atom and 2 H on its O atoms is metastable by about 0.7 eV. HSE06-D3(BJ) and rev-vdW-DF2 are less sure here. Its own record lists a doubt.", "r²SCAN+rVV10": 3.46, "HSE06-D3(BJ)": 2.41, "rev-vdW-DF2": 3.11, "RPBE": 1.76}, {"member": "bare MgO(100)", "note": "[Mg with 2 Cl and 1 CO, 2 H] → [vacancy, 2 H] + MgCl₂(CO). By DFT, the surface with 2 Cl and 1 CO on its Mg atom and 2 H on its O atoms is metastable by about 0.8 eV.", "r²SCAN+rVV10": 2.83, "HSE06-D3(BJ)": 3.2, "rev-vdW-DF2": 2.44, "RPBE": 1.42, "ωB97M-V": 2.76}, {"member": "bare NiO(100)", "note": "[Ni with 2 Cl and 1 CO, 2 H] → [vacancy, 2 H] + NiCl₂(CO). With 2 Cl and 1 CO, the Ni atom has moved 3.2 Å from its site, and is already partly removed. In r²SCAN+rVV10 another spin of NiCl₂(CO) lies within 0.3 eV, which the other methods didn't calculate and may prefer. By a learned potential, the surface with 2 Cl and 1 CO on its Ni atom and 2 H on its O atoms is metastable by about 0.4 eV. HSE06-D3(BJ) is less sure here.", "r²SCAN+rVV10": 3.14, "HSE06-D3(BJ)": 2.48, "rev-vdW-DF2": 3.11, "RPBE": 1.49}, {"member": "bare wurtzite ZnO(10-10)", "note": "[Zn with 2 Cl and 1 CO, 2 H] → [vacancy, 2 H] + ZnCl₂(CO). With 2 Cl and 1 CO, the Zn atom has moved 5.7 Å from its site, and is already partly removed. By DFT, the surface with 2 Cl and 1 CO on its Zn atom and 2 H on its O atoms is metastable by about 0.5 eV.", "r²SCAN+rVV10": 3.17, "HSE06-D3(BJ)": 3.16, "rev-vdW-DF2": 2.66, "RPBE": 1.6, "ωB97M-V": 3.13}], "agreement": {"margin": 0.03, "all methods but RPBE": {"on_each_member's_sign": {"agree": 4, "disagree": 0}, "on_each_pair's_order": {"agree": 0, "disagree": 6}}, "all methods": {"on_each_member's_sign": {"agree": 4, "disagree": 0}, "on_each_pair's_order": {"agree": 0, "disagree": 6}}, "HSE06-D3(BJ) against r²SCAN+rVV10": {"on_each_member's_sign": {"agree": 4, "disagree": 0}, "on_each_pair's_order": {"agree": 0, "disagree": 5, "too_close_to_tell": 1}, "mean_difference": -0.337, "mean_absolute_difference_as_percent_of_the_mean_size": 16.6, "mean_absolute_difference_in_changes_between_members_as_percent_of_their_mean_size": 255.7}, "rev-vdW-DF2 against r²SCAN+rVV10": {"on_each_member's_sign": {"agree": 4, "disagree": 0}, "on_each_pair's_order": {"agree": 4, "disagree": 0, "too_close_to_tell": 2}, "mean_difference": -0.32, "mean_absolute_difference_as_percent_of_the_mean_size": 10.2, "mean_absolute_difference_in_changes_between_members_as_percent_of_their_mean_size": 77.1}, "ωB97M-V against r²SCAN+rVV10": {"on_each_member's_sign": {"agree": 2, "disagree": 0}, "on_each_pair's_order": {"agree": 1, "disagree": 0}, "mean_difference": -0.055, "mean_absolute_difference_as_percent_of_the_mean_size": 1.8, "mean_absolute_difference_in_changes_between_members_as_percent_of_their_mean_size": 8.8}, "RPBE against r²SCAN+rVV10": {"on_each_member's_sign": {"agree": 4, "disagree": 0}, "on_each_pair's_order": {"agree": 5, "disagree": 0, "too_close_to_tell": 1}, "mean_difference": -1.58, "mean_absolute_difference_as_percent_of_the_mean_size": 50.2, "mean_absolute_difference_in_changes_between_members_as_percent_of_their_mean_size": 49.5}}}, {"quantity": "the energy of the whole removal from this site, in eV", "methods_and_checks": ["A model of a step in thermal atomic layer etching. Materials and reagents are varied systematically, so this pair needn't be a known or workable etch. Each value is the energy of its equation's right side less the left, so a large positive one is a very unfavourable step. What isn't in square brackets is a gas. Each gas is the one written molecule, though some would condense or form dimers, as those of Al and Ga do strongly. Plane-wave PAW DFT, with no zero-point terms. Learned potentials proposed the structures, r²SCAN+rVV10 converged them, and any other method is a single point on those. RPBE has no dispersion term, so can put a state that dispersion binds, as it does a large adsorbed molecule, far too high. This sort of step hasn't been checked against measurements on surfaces. With two or more ligands on the atom, one search alone can miss a far lower form. "], "members": [{"member": "bare CaO(100)", "note": "[surface] + 2 HCl + CO → [vacancy, 2 H] + CaCl₂(CO).", "r²SCAN+rVV10": -0.26, "HSE06-D3(BJ)": -0.07, "rev-vdW-DF2": -0.14, "RPBE": -0.58, "ωB97M-V": -0.15}, {"member": "bare CoO(100)", "note": "[surface] + 2 HCl + CO → [vacancy, 2 H] + CoCl₂(CO). In r²SCAN+rVV10 another spin of CoCl₂(CO) lies within 0.3 eV, which the other methods didn't calculate and may prefer. The Co ion's spin changes, on which methods differ much. HSE06-D3(BJ) and rev-vdW-DF2 are less sure here. Its own record lists a doubt.", "r²SCAN+rVV10": -0.7, "HSE06-D3(BJ)": 0.21, "rev-vdW-DF2": -1.74, "RPBE": -1.49}, {"member": "bare MgO(100)", "note": "[surface] + 2 HCl + CO → [vacancy, 2 H] + MgCl₂(CO).", "r²SCAN+rVV10": 0.58, "HSE06-D3(BJ)": 0.83, "rev-vdW-DF2": 0.62, "RPBE": 0.48, "ωB97M-V": 0.68}, {"member": "bare NiO(100)", "note": "[surface] + 2 HCl + CO → [vacancy, 2 H] + NiCl₂(CO). In r²SCAN+rVV10 another spin of NiCl₂(CO) lies within 0.3 eV, which the other methods didn't calculate and may prefer. HSE06-D3(BJ) is less sure here.", "r²SCAN+rVV10": -0.19, "HSE06-D3(BJ)": 0.15, "rev-vdW-DF2": -0.68, "RPBE": -0.73, "ωB97M-V": 0.44}, {"member": "bare wurtzite ZnO(10-10)", "note": "[surface] + 2 HCl + CO → [vacancy, 2 H] + ZnCl₂(CO).", "r²SCAN+rVV10": -1.34, "HSE06-D3(BJ)": -1.36, "rev-vdW-DF2": -1.36, "RPBE": -1.62, "ωB97M-V": -1.38}], "agreement": {"margin": 0.03, "all methods but RPBE": {"on_each_member's_sign": {"agree": 3, "disagree": 2}, "on_each_pair's_order": {"agree": 6, "disagree": 4}}, "all methods": {"on_each_member's_sign": {"agree": 3, "disagree": 2}, "on_each_pair's_order": {"agree": 6, "disagree": 4}}, "HSE06-D3(BJ) against r²SCAN+rVV10": {"on_each_member's_sign": {"agree": 3, "disagree": 2}, "on_each_pair's_order": {"agree": 8, "disagree": 2}, "mean_difference": 0.334, "mean_absolute_difference_as_percent_of_the_mean_size": 55.7, "mean_absolute_difference_in_changes_between_members_as_percent_of_their_mean_size": 46.2}, "rev-vdW-DF2 against r²SCAN+rVV10": {"on_each_member's_sign": {"agree": 5, "disagree": 0}, "on_each_pair's_order": {"agree": 8, "disagree": 2}, "mean_difference": -0.278, "mean_absolute_difference_as_percent_of_the_mean_size": 55.7, "mean_absolute_difference_in_changes_between_members_as_percent_of_their_mean_size": 65.5}, "ωB97M-V against r²SCAN+rVV10": {"on_each_member's_sign": {"agree": 3, "disagree": 1}, "on_each_pair's_order": {"agree": 6, "disagree": 0}, "mean_difference": 0.2, "mean_absolute_difference_as_percent_of_the_mean_size": 37.1, "mean_absolute_difference_in_changes_between_members_as_percent_of_their_mean_size": 34.6}, "RPBE against r²SCAN+rVV10": {"on_each_member's_sign": {"agree": 5, "disagree": 0}, "on_each_pair's_order": {"agree": 9, "disagree": 1}, "mean_difference": -0.406, "mean_absolute_difference_as_percent_of_the_mean_size": 66.1, "mean_absolute_difference_in_changes_between_members_as_percent_of_their_mean_size": 37.7}}}, {"quantity": "the energy of the whole removal from the bulk crystal, in eV", "methods_and_checks": ["A model of a step in thermal atomic layer etching. Materials and reagents are varied systematically, so this pair needn't be a known or workable etch. Each value is the energy of its equation's right side less the left, so a large positive one is a very unfavourable step. What isn't in square brackets is a gas. Each gas is the one written molecule, though some would condense or form dimers, as those of Al and Ga do strongly. Plane-wave PAW DFT, with no zero-point terms. Learned potentials proposed the structures, r²SCAN+rVV10 converged them, and any other method is a single point on those. RPBE has no dispersion term, so can put a state that dispersion binds, as it does a large adsorbed molecule, far too high. This sort of step hasn't been checked against measurements on surfaces. With two or more ligands on the atom, one search alone can miss a far lower form. "], "members": [{"member": "bare CaO(100)", "note": "[Ca's share of the crystal] + 2 HCl + CO → CaCl₂(CO) + H₂O. It doesn't depend on the face.", "r²SCAN+rVV10": 0.55, "HSE06-D3(BJ)": 0.66, "rev-vdW-DF2": 0.54, "RPBE": -0.2, "ωB97M-V": 0.56}, {"member": "bare CoO(100)", "note": "[Co's share of the crystal] + 2 HCl + CO → CoCl₂(CO) + H₂O. In r²SCAN+rVV10 another spin of CoCl₂(CO) lies within 0.3 eV, which the other methods didn't calculate and may prefer. The Co ion's spin changes, on which methods differ much. It doesn't depend on the face. Its own record lists a doubt.", "r²SCAN+rVV10": -0.03, "HSE06-D3(BJ)": 0.5, "rev-vdW-DF2": -0.74, "RPBE": -1.3}, {"member": "bare MgO(100)", "note": "[Mg's share of the crystal] + 2 HCl + CO → MgCl₂(CO) + H₂O. It doesn't depend on the face.", "r²SCAN+rVV10": 1.03, "HSE06-D3(BJ)": 1.19, "rev-vdW-DF2": 0.88, "RPBE": 0.27, "ωB97M-V": 1.07}, {"member": "bare NiO(100)", "note": "[Ni's share of the crystal] + 2 HCl + CO → NiCl₂(CO) + H₂O. In r²SCAN+rVV10 another spin of NiCl₂(CO) lies within 0.3 eV, which the other methods didn't calculate and may prefer. It doesn't depend on the face.", "r²SCAN+rVV10": 0.22, "HSE06-D3(BJ)": 0.35, "rev-vdW-DF2": -0.35, "RPBE": -1.03, "ωB97M-V": 0.69}, {"member": "bare wurtzite ZnO(10-10)", "note": "[Zn's share of the crystal] + 2 HCl + CO → ZnCl₂(CO) + H₂O. It doesn't depend on the face.", "r²SCAN+rVV10": -0.09, "HSE06-D3(BJ)": -0.2, "rev-vdW-DF2": -0.26, "RPBE": -0.86, "ωB97M-V": -0.12}], "agreement": {"margin": 0.03, "all methods but RPBE": {"on_each_member's_sign": {"agree": 3, "disagree": 2}, "on_each_pair's_order": {"agree": 6, "disagree": 4}}, "all methods": {"on_each_member's_sign": {"agree": 2, "disagree": 3}, "on_each_pair's_order": {"agree": 6, "disagree": 4}}, "HSE06-D3(BJ) against r²SCAN+rVV10": {"on_each_member's_sign": {"agree": 4, "disagree": 0, "too_close_to_tell": 1}, "on_each_pair's_order": {"agree": 9, "disagree": 1}, "mean_difference": 0.164, "mean_absolute_difference_as_percent_of_the_mean_size": 54.2, "mean_absolute_difference_in_changes_between_members_as_percent_of_their_mean_size": 47.2}, "rev-vdW-DF2 against r²SCAN+rVV10": {"on_each_member's_sign": {"agree": 3, "disagree": 1, "too_close_to_tell": 1}, "on_each_pair's_order": {"agree": 8, "disagree": 2}, "mean_difference": -0.322, "mean_absolute_difference_as_percent_of_the_mean_size": 83.9, "mean_absolute_difference_in_changes_between_members_as_percent_of_their_mean_size": 64.5}, "ωB97M-V against r²SCAN+rVV10": {"on_each_member's_sign": {"agree": 4, "disagree": 0}, "on_each_pair's_order": {"agree": 5, "disagree": 1}, "mean_difference": 0.122, "mean_absolute_difference_as_percent_of_the_mean_size": 29.1, "mean_absolute_difference_in_changes_between_members_as_percent_of_their_mean_size": 41.5}, "RPBE against r²SCAN+rVV10": {"on_each_member's_sign": {"agree": 2, "disagree": 2, "too_close_to_tell": 1}, "on_each_pair's_order": {"agree": 8, "disagree": 2}, "mean_difference": -0.96, "mean_absolute_difference_as_percent_of_the_mean_size": 250.0, "mean_absolute_difference_in_changes_between_members_as_percent_of_their_mean_size": 54.3}}}]}